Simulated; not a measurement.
{"formula": "Rb2IrTe3O12", "space_group": "C2/m", "property": "effective masses", "method": {"name": "r²SCAN without spin–orbit coupling or phonons, as the bare bands' conductivity masses, averaged over each edge's carriers at 300 K", "program": "The DFT code and BoltzTraP2 26.3.1", "known_error": "We have no test on magnets, whose masses depend strongly on the functional."}, "notes": ["A carrier's mass is the harmonic mean over directions.", "The distance to the next band is the least at one k-point, among the states within 0.1 eV of the edge.", "A density-of-states mass is that of one band with both spins which would hold as many carriers.", "Spin–orbit coupling on its heavy atoms can change the masses markedly.", "The moments are held in their order, which a real crystal may have lost at 300 K. Another order, even of nearly the same energy, can halve or double a heavy mass.", "Coordinates of k are in the reciprocal axes of the conventional cell.", "The remaining notes are on the crystal's structure and ground state.", "The ground state's two gaps alone don't show whether spin–orbit coupling has inverted the bands.", "The magnetic orders were compared without spin–orbit coupling, which is strong on Ir, and can change which is lowest.", "r²SCAN can choose the wrong magnetic order, or give one to a crystal that really has none."], "caution": "Some of these results are doubtful; see the notes after them.", "structure": {"cell": {"a": 12.159, "b": 7.268, "c": 7.082, "beta": 123.92}, "sites": [["Rb", "4i", 0.3794, 0, 0.6355], ["Ir", "2a", 0, 0, 0], ["Te", "2c", 0, 0, 0.5], ["Te", "4e", 0.25, 0.25, 0], ["O", "4i", 0.0777, 0, 0.3274], ["O", "4i", 0.3163, 0, 0.0825], ["O", "8j", 0.1186, 0.214, 0.06], ["O", "8j", 0.1271, 0.1936, 0.6774]], "relaxed_in": "r²SCAN", "starting_structure": "a guess, made by putting other elements into another crystal's structure, and relaxing or resizing it with learned potentials"}, "values": {"electron_mass_mₑ": 1.5, "electron_masses_by_direction_mₑ": {"at 6° from c": 0.72, "at 6° from the normal to the bc plane": 2.7, "along b": 3.6}, "electron_density_of_states_mass_mₑ": 1.6, "effective_density_of_conduction_states_at_300_K_per_cm3": 4.8e+19, "conduction_bottom_at": "near k = (1, 0.4, −0.5)", "distance_to_the_next_conduction_band_of_its_spin_eV": 1.21, "distance_to_the_conduction_bottom_of_the_other_spin_eV": 0.85, "hole_mass_mₑ": 2.2, "hole_masses_by_direction_mₑ": {"at 6° from a": 1.2, "along b": 2.7, "at 6° from the normal to the ab plane": 7.5}, "hole_density_of_states_mass_mₑ": 1.8, "effective_density_of_valence_states_at_300_K_per_cm3": 5.9e+19, "valence_top_at": "Γ", "distance_to_the_next_valence_band_of_its_spin_eV": 0.86, "distance_to_the_valence_top_of_the_other_spin_eV": 0.25}, "ground_state": {"method": "r²SCAN", "program": "dft", "energy_above_hull_meV_per_atom": 0, "magnetic_order": "ferromagnetic"}, "notes_on_the_results": {"notes": ["The gap of these bands, 0.13 eV, is well under HSE06's, 1.36, but HSE06 can overstate the gaps of such compounds, so either may be the nearer.", "The real crystal may be a metal, without these band edges.", "The remaining notes are on the crystal's structure and ground state.", "The crystal's relaxation began in space group R-3m with 18 atoms in the primitive cell, and didn't keep that symmetry.", "Without a U, the gap in r²SCAN of a compound with moments on an open d shell can be several times too narrow."]}, "run_times": {"this_property": ["r²SCAN single point with band energies, 6 runs (18 atoms, 144 k-points, spin-polarised): from 21 s (bands at 1 k-point) to 58 s (bands at 260 k-points) on 16 vCPUs, summing to 4.1 min.", "BoltzTraP2, band interpolation and Boltzmann transport (18 atoms, 3 bands, 567 irreducible k-points): 5 s on 4 vCPUs (AMD EPYC).", "Together these used 66 vCPU-minutes."]}}